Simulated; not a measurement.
{"series": "Ordered monolayers: R–COOH → RCOO* + H*; bare tetragonal SrTiO₃(001), TiO₂-ended; 2.20 molecules per nm²", "what_changes": "the tail", "about": "These values are gathered from the members' own records, and the series may have further members that aren't given here. A pair of members is compared in the methods that have both. The methods disagree on it if two put it in opposite orders, each by more than any stated margin, and it's otherwise too close to tell if one is within that margin. Signs are counted likewise. A percentage is null where the mean size is within the margin. Agreement between methods doesn't show that they're right.", "quantities": [{"quantity": "the energy of the equation, per molecule, in eV", "methods_and_checks": ["Plane-wave PAW DFT in VASP 6.6.1, at 0 K with no vibrations. rev-vdW-DF2 relaxed the structures, and r²SCAN+rVV10, optB88-vdW and BEEF-vdW are single points on those. These calculations missed our marks against measured monolayers, as their changes of work function are off by 69 to 87%, mostly too negative, and their energies are unchecked. A second, harder search of 55 random layers found a packing over 0.1 eV lower for 3 of them, by up to 0.3 eV (16%). It moved their changes of work function, which depend strongly on the packing, by about 0.14 eV (12%) on average, and by up to 1.6 eV."], "members": [{"member": "R = phenyl", "rev-vdW-DF2": -2.44, "r²SCAN+rVV10": -2.73, "optB88-vdW": -2.65, "BEEF-vdW": -2.12}, {"member": "R = 1H,1H,2H,2H-perfluorodecyl", "rev-vdW-DF2": -2.69, "r²SCAN+rVV10": -3.12, "optB88-vdW": -3.25, "BEEF-vdW": -2.48}], "agreement": {"margin": 0.1, "all methods": {"on_each_member's_sign": {"agree": 2, "disagree": 0}, "on_each_pair's_order": {"agree": 1, "disagree": 0}}, "r²SCAN+rVV10 against rev-vdW-DF2": {"on_each_member's_sign": {"agree": 2, "disagree": 0}, "on_each_pair's_order": {"agree": 1, "disagree": 0}, "mean_difference": -0.36, "mean_absolute_difference_as_percent_of_the_mean_size": 14.0, "mean_absolute_difference_in_changes_between_members_as_percent_of_their_mean_size": 56.0}, "optB88-vdW against rev-vdW-DF2": {"on_each_member's_sign": {"agree": 2, "disagree": 0}, "on_each_pair's_order": {"agree": 1, "disagree": 0}, "mean_difference": -0.385, "mean_absolute_difference_as_percent_of_the_mean_size": 15.0, "mean_absolute_difference_in_changes_between_members_as_percent_of_their_mean_size": 140.0}, "BEEF-vdW against rev-vdW-DF2": {"on_each_member's_sign": {"agree": 2, "disagree": 0}, "on_each_pair's_order": {"agree": 1, "disagree": 0}, "mean_difference": 0.265, "mean_absolute_difference_as_percent_of_the_mean_size": 10.3, "mean_absolute_difference_in_changes_between_members_as_percent_of_their_mean_size": 44.0}}}, {"quantity": "the change of work function, in eV", "methods_and_checks": ["Plane-wave PAW DFT in VASP 6.6.1, at 0 K with no vibrations. rev-vdW-DF2 relaxed the structures, and r²SCAN+rVV10, optB88-vdW and BEEF-vdW are single points on those. These calculations missed our marks against measured monolayers, as their changes of work function are off by 69 to 87%, mostly too negative, and their energies are unchecked. A second, harder search of 55 random layers found a packing over 0.1 eV lower for 3 of them, by up to 0.3 eV (16%). It moved their changes of work function, which depend strongly on the packing, by about 0.14 eV (12%) on average, and by up to 1.6 eV."], "members": [{"member": "R = phenyl", "rev-vdW-DF2": -1.18, "r²SCAN+rVV10": -1.14, "optB88-vdW": -1.18, "BEEF-vdW": -1.12}, {"member": "R = 1H,1H,2H,2H-perfluorodecyl", "rev-vdW-DF2": -0.28, "r²SCAN+rVV10": -0.23, "optB88-vdW": -0.27, "BEEF-vdW": -0.21}], "agreement": {"margin": 0.3, "all methods": {"on_each_member's_sign": {"agree": 1, "disagree": 0, "too_close_to_tell": 1}, "on_each_pair's_order": {"agree": 1, "disagree": 0}}, "r²SCAN+rVV10 against rev-vdW-DF2": {"on_each_member's_sign": {"agree": 1, "disagree": 0, "too_close_to_tell": 1}, "on_each_pair's_order": {"agree": 1, "disagree": 0}, "mean_difference": 0.045, "mean_absolute_difference_as_percent_of_the_mean_size": 6.2, "mean_absolute_difference_in_changes_between_members_as_percent_of_their_mean_size": 1.1}, "optB88-vdW against rev-vdW-DF2": {"on_each_member's_sign": {"agree": 1, "disagree": 0, "too_close_to_tell": 1}, "on_each_pair's_order": {"agree": 1, "disagree": 0}, "mean_difference": 0.005, "mean_absolute_difference_as_percent_of_the_mean_size": 0.7, "mean_absolute_difference_in_changes_between_members_as_percent_of_their_mean_size": 1.1}, "BEEF-vdW against rev-vdW-DF2": {"on_each_member's_sign": {"agree": 1, "disagree": 0, "too_close_to_tell": 1}, "on_each_pair's_order": {"agree": 1, "disagree": 0}, "mean_difference": 0.065, "mean_absolute_difference_as_percent_of_the_mean_size": 8.9, "mean_absolute_difference_in_changes_between_members_as_percent_of_their_mean_size": 1.1}}}]}